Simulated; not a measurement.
{"formula": "FrOH·H2O", "space_group": "Amm2", "property": "band gap", "method": {"name": "HSE06, without phonons or spin–orbit coupling, but for the values that name the coupling", "program": "dft", "known_error": "In our tests on crystals other than halides to which it gave 4 to 6 eV, HSE06 missed 14 measured band gaps by 0.4 eV on average, nearly always too narrow, and 28 edges of absorption by as much, either way."}, "notes": ["The change that spin–orbit coupling makes to the gap is from HSE06 made self-consistent with it.", "The remaining notes are on the crystal's structure and ground state.", "Nearly all the compounds of Fr from which the hull is built are copies of like elements' compounds, so a missing competing phase is likelier than usual."], "values": {"band_gap_eV": 5.37, "gap_type": "direct", "valence_top_at": "Γ", "conduction_bottom_at": "Γ", "least_direct_gap_eV": 5.37, "band_gap_with_spin_orbit_eV": 5.36, "least_direct_gap_with_spin_orbit_eV": 5.36}, "structure": {"cell": {"a": 4.381, "b": 4.485, "c": 8.214}, "sites": [["Fr", "2a", 0, 0, 0], ["O", "2b", 0.5, 0, 0.3021], ["O", "2b", 0.5, 0, 0.6497], ["H", "2b", 0.5, 0, 0.42], ["H", "4e", 0.5, 0.1859, 0.7205]], "relaxed_in": "r²SCAN", "starting_structure": "a guess, made by putting other elements into another crystal's structure, with its cell estimated from like compounds, by learned potentials and a fit to DFT's volumes"}, "ground_state": {"method": "r²SCAN", "program": "dft", "energy_above_hull_meV_per_atom": 0, "band_gap_eV": 4.43, "band_gap_with_spin_orbit_eV": 4.43, "magnetic_order": "none"}, "run_times": {"this_property": ["HSE06 single point with band energies (6 atoms, 90 k-points, bands at 4 k-points): 9 s on 16 vCPUs (Intel Xeon).", "HSE06 single point (6 atoms, 48 k-points): 8 s on 16 vCPUs (Intel Xeon).", "HSE06+SOC single point (6 atoms, 48 k-points): 1.9 min on 16 vCPUs (Intel Xeon).", "Together these used 35 vCPU-minutes."]}}